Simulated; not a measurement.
{"formula": "GeB3", "space_group": "Imma", "property": "infrared spectrum", "method": {"name": "r²SCAN, from the harmonic vibrations at Γ and the Born charges", "program": "dft", "known_error": "In our tests of r²SCAN on 200 measured infrared and Raman lines of 41 crystals, half of the frequencies were within 1.6% and nine in ten within 7%, soft ones worst, but no intensity was compared with a measurement."}, "notes": ["By symmetry, the optical modes are 14Ag + 10B1g + 11B2g + 13B3g, seen in Raman spectra alone; 13B1u + 12B2u + 10B3u, seen in infrared spectra alone; and 10Au, seen in neither.", "Only a few kinds of bond are examined in naming a mode's motion, so it may also stretch others.", "The lines are at their harmonic, transverse frequencies. Stability away from Γ wasn't calculated. Intensities are areas, averaged over directions and for a mole of the formula as it's written. A relative one has the largest as 100, and is null where symmetry forbids the line. Brackets give the direction of the field that is absorbed. Only the main shares of the kinetic energy are given.", "The remaining notes are on the crystal's structure and ground state.", "The gap in r²SCAN is typically 20 to 30% too narrow, by our tests."], "values": {"infrared_active_lines": 35, "strongest_line_cm-1": 901, "its_intensity_km_per_mol": 220, "total_intensity_km_per_mol": 537, "highest_polar_longitudinal_frequency_cm-1": 1050, "lines": [{"frequency_cm-1": 118, "symmetry": "B1g", "relative_intensity": null, "raman_active": true, "kinetic_energy": "Ge 99%"}, {"frequency_cm-1": 118, "symmetry": "B3u (∥ a)", "relative_intensity": 4, "raman_active": false, "kinetic_energy": "Ge 98%"}, {"frequency_cm-1": 119, "symmetry": "Au", "relative_intensity": null, "raman_active": false, "kinetic_energy": "Ge 99%"}, {"frequency_cm-1": 140, "symmetry": "B2g", "relative_intensity": null, "raman_active": true, "kinetic_energy": "Ge 99%"}, {"frequency_cm-1": 143, "symmetry": "B1u (∥ c)", "relative_intensity": 0, "raman_active": false, "kinetic_energy": "Ge 94%"}, {"frequency_cm-1": 151, "symmetry": "B1u (∥ c)", "relative_intensity": 2, "raman_active": false, "kinetic_energy": "Ge 88%"}, {"frequency_cm-1": 158, "symmetry": "B3g", "relative_intensity": null, "raman_active": true, "kinetic_energy": "Ge 98%"}, {"frequency_cm-1": 169, "symmetry": "B2u (∥ b)", "relative_intensity": 0, "raman_active": false, "kinetic_energy": "Ge 77%, B 23%"}, {"frequency_cm-1": 171, "symmetry": "Ag", "relative_intensity": null, "raman_active": true, "kinetic_energy": "Ge 98%"}, {"frequency_cm-1": 180, "symmetry": "B2u (∥ b)", "relative_intensity": 9, "raman_active": false, "kinetic_energy": "Ge 95%"}, {"frequency_cm-1": 194, "symmetry": "B2g", "relative_intensity": null, "raman_active": true, "kinetic_energy": "Ge 90%"}, {"frequency_cm-1": 205, "symmetry": "B3u (∥ a)", "relative_intensity": 8, "raman_active": false, "kinetic_energy": "Ge 95%"}, {"frequency_cm-1": 210, "symmetry": "Ag", "relative_intensity": null, "raman_active": true, "kinetic_energy": "Ge 91%"}, {"frequency_cm-1": 211, "symmetry": "Au", "relative_intensity": null, "raman_active": false, "kinetic_energy": "Ge 91%"}, {"frequency_cm-1": 215, "symmetry": "B3g", "relative_intensity": null, "raman_active": true, "kinetic_energy": "Ge 91%"}, {"frequency_cm-1": 227, "symmetry": "B1g", "relative_intensity": null, "raman_active": true, "kinetic_energy": "Ge 94%"}, {"frequency_cm-1": 232, "symmetry": "B3g", "relative_intensity": null, "raman_active": true, "kinetic_energy": "Ge 97%"}, {"frequency_cm-1": 251, "symmetry": "B3u (∥ a)", "relative_intensity": 25, "raman_active": false, "kinetic_energy": "B 63%, Ge 37%"}, {"frequency_cm-1": 255, "symmetry": "Ag", "relative_intensity": null, "raman_active": true, "kinetic_energy": "Ge 86%"}, {"frequency_cm-1": 258, "symmetry": "B1g", "relative_intensity": null, "raman_active": true, "kinetic_energy": "B 100%"}, {"frequency_cm-1": 269, "symmetry": "B1u (∥ c)", "relative_intensity": 0, "raman_active": false, "kinetic_energy": "Ge 95%"}, {"frequency_cm-1": 270, "symmetry": "B2g", "relative_intensity": null, "raman_active": true, "kinetic_energy": "Ge 96%"}, {"frequency_cm-1": 279, "symmetry": "Ag", "relative_intensity": null, "raman_active": true, "kinetic_energy": "Ge 98%"}, {"frequency_cm-1": 321, "symmetry": "B2g", "relative_intensity": null, "raman_active": true, "kinetic_energy": "B 87%"}, {"frequency_cm-1": 344, "symmetry": "Ag", "relative_intensity": null, "raman_active": true, "kinetic_energy": "B 82%, Ge 18%"}, {"frequency_cm-1": 358, "symmetry": "B1u (∥ c)", "relative_intensity": 11, "raman_active": false, "kinetic_energy": "B 60%, Ge 40%"}, {"frequency_cm-1": 373, "symmetry": "B2u (∥ b)", "relative_intensity": 7, "raman_active": false, "kinetic_energy": "B 67%, Ge 33%"}, {"frequency_cm-1": 392, "symmetry": "B3g", "relative_intensity": null, "raman_active": true, "kinetic_energy": "B 97%"}, {"frequency_cm-1": 418, "symmetry": "Au", "relative_intensity": null, "raman_active": false, "kinetic_energy": "B 93%"}, {"frequency_cm-1": 436, "symmetry": "B1g", "relative_intensity": null, "raman_active": true, "kinetic_energy": "B 99%"}, {"frequency_cm-1": 438, "symmetry": "B1u (∥ c)", "relative_intensity": 0, "raman_active": false, "kinetic_energy": "B 91%"}, {"frequency_cm-1": 447, "symmetry": "B3u (∥ a)", "relative_intensity": 0, "raman_active": false, "kinetic_energy": "B 100%"}, {"frequency_cm-1": 470, "symmetry": "B2u (∥ b)", "relative_intensity": 2, "raman_active": false, "kinetic_energy": "B 79%, Ge 21%"}, {"frequency_cm-1": 474, "symmetry": "B2g", "relative_intensity": null, "raman_active": true, "kinetic_energy": "B 99%"}, {"frequency_cm-1": 521, "symmetry": "Au", "relative_intensity": null, "raman_active": false, "kinetic_energy": "B 100%"}, {"frequency_cm-1": 521, "symmetry": "B3g", "relative_intensity": null, "raman_active": true, "kinetic_energy": "B 99%", "motion": "stretches B–B"}, {"frequency_cm-1": 536, "symmetry": "B2u (∥ b)", "relative_intensity": 9, "raman_active": false, "kinetic_energy": "B 99%"}, {"frequency_cm-1": 539, "symmetry": "B1u (∥ c)", "relative_intensity": 3, "raman_active": false, "kinetic_energy": "B 99%"}, {"frequency_cm-1": 551, "symmetry": "Au", "relative_intensity": null, "raman_active": false, "kinetic_energy": "B 99%"}, {"frequency_cm-1": 573, "symmetry": "B1u (∥ c)", "relative_intensity": 0, "raman_active": false, "kinetic_energy": "B 100%"}, {"frequency_cm-1": 581, "symmetry": "Au", "relative_intensity": null, "raman_active": false, "kinetic_energy": "B 100%"}, {"frequency_cm-1": 584, "symmetry": "B3u (∥ a)", "relative_intensity": 0, "raman_active": false, "kinetic_energy": "B 100%"}, {"frequency_cm-1": 586, "symmetry": "B1g", "relative_intensity": null, "raman_active": true, "kinetic_energy": "B 100%"}, {"frequency_cm-1": 619, "symmetry": "Ag", "relative_intensity": null, "raman_active": true, "kinetic_energy": "B 98%"}, {"frequency_cm-1": 620, "symmetry": "B3g", "relative_intensity": null, "raman_active": true, "kinetic_energy": "B 99%"}, {"frequency_cm-1": 626, "symmetry": "B2u (∥ b)", "relative_intensity": 0, "raman_active": false, "kinetic_energy": "B 100%"}, {"frequency_cm-1": 632, "symmetry": "B3u (∥ a)", "relative_intensity": 0, "raman_active": false, "kinetic_energy": "B 100%"}, {"frequency_cm-1": 658, "symmetry": "B3g", "relative_intensity": null, "raman_active": true, "kinetic_energy": "B 98%"}, {"frequency_cm-1": 658, "symmetry": "Ag", "relative_intensity": null, "raman_active": true, "kinetic_energy": "B 100%", "motion": "stretches B–B"}, {"frequency_cm-1": 673, "symmetry": "B2g", "relative_intensity": null, "raman_active": true, "kinetic_energy": "B 99%"}, {"frequency_cm-1": 676, "symmetry": "B1g", "relative_intensity": null, "raman_active": true, "kinetic_energy": "B 97%"}, {"frequency_cm-1": 689, "symmetry": "Ag", "relative_intensity": null, "raman_active": true, "kinetic_energy": "B 97%"}, {"frequency_cm-1": 705, "symmetry": "B3g", "relative_intensity": null, "raman_active": true, "kinetic_energy": "B 96%"}, {"frequency_cm-1": 708, "symmetry": "Ag", "relative_intensity": null, "raman_active": true, "kinetic_energy": "B 100%"}, {"frequency_cm-1": 713, "symmetry": "B3u (∥ a)", "relative_intensity": 7, "raman_active": false, "kinetic_energy": "B 100%", "motion": "stretches B–B"}, {"frequency_cm-1": 728, "symmetry": "Ag", "relative_intensity": null, "raman_active": true, "kinetic_energy": "B 98%"}, {"frequency_cm-1": 729, "symmetry": "B2u (∥ b)", "relative_intensity": 0, "raman_active": false, "kinetic_energy": "B 100%", "motion": "stretches B–B"}, {"frequency_cm-1": 735, "symmetry": "B2g", "relative_intensity": null, "raman_active": true, "kinetic_energy": "B 100%", "motion": "stretches B–B"}, {"frequency_cm-1": 737, "symmetry": "B1g", "relative_intensity": null, "raman_active": true, "kinetic_energy": "B 100%", "motion": "stretches B–B"}, {"frequency_cm-1": 743, "symmetry": "B1g", "relative_intensity": null, "raman_active": true, "kinetic_energy": "B 100%", "motion": "stretches B–B"}, {"frequency_cm-1": 757, "symmetry": "B2g", "relative_intensity": null, "raman_active": true, "kinetic_energy": "B 100%", "motion": "stretches B–B"}, {"frequency_cm-1": 758, "symmetry": "B1u (∥ c)", "relative_intensity": 2, "raman_active": false, "kinetic_energy": "B 99%", "motion": "stretches B–B"}, {"frequency_cm-1": 762, "symmetry": "Au", "relative_intensity": null, "raman_active": false, "kinetic_energy": "B 100%", "motion": "stretches B–B"}, {"frequency_cm-1": 765, "symmetry": "B1u (∥ c)", "relative_intensity": 2, "raman_active": false, "kinetic_energy": "B 100%", "motion": "stretches B–B"}, {"frequency_cm-1": 777, "symmetry": "B3g", "relative_intensity": null, "raman_active": true, "kinetic_energy": "B 100%", "motion": "stretches B–B"}, {"frequency_cm-1": 787, "symmetry": "B3g", "relative_intensity": null, "raman_active": true, "kinetic_energy": "B 99%", "motion": "stretches B–B"}, {"frequency_cm-1": 796, "symmetry": "B2g", "relative_intensity": null, "raman_active": true, "kinetic_energy": "B 100%", "motion": "stretches B–B"}, {"frequency_cm-1": 798, "symmetry": "B3u (∥ a)", "relative_intensity": 10, "raman_active": false, "kinetic_energy": "B 100%"}, {"frequency_cm-1": 818, "symmetry": "B2u (∥ b)", "relative_intensity": 1, "raman_active": false, "kinetic_energy": "B 100%", "motion": "stretches B–B"}, {"frequency_cm-1": 821, "symmetry": "B1u (∥ c)", "relative_intensity": 0, "raman_active": false, "kinetic_energy": "B 100%", "motion": "stretches B–B"}, {"frequency_cm-1": 845, "symmetry": "Au", "relative_intensity": null, "raman_active": false, "kinetic_energy": "B 99%", "motion": "stretches B–B"}, {"frequency_cm-1": 845, "symmetry": "B2u (∥ b)", "relative_intensity": 3, "raman_active": false, "kinetic_energy": "B 98%"}, {"frequency_cm-1": 857, "symmetry": "B1u (∥ c)", "relative_intensity": 1, "raman_active": false, "kinetic_energy": "B 99%"}, {"frequency_cm-1": 869, "symmetry": "B3u (∥ a)", "relative_intensity": 9, "raman_active": false, "kinetic_energy": "B 100%", "motion": "stretches B–B"}, {"frequency_cm-1": 882, "symmetry": "B3g", "relative_intensity": null, "raman_active": true, "kinetic_energy": "B 99%", "motion": "stretches B–B"}, {"frequency_cm-1": 883, "symmetry": "Ag", "relative_intensity": null, "raman_active": true, "kinetic_energy": "B 100%", "motion": "stretches B–B"}, {"frequency_cm-1": 889, "symmetry": "Au", "relative_intensity": null, "raman_active": false, "kinetic_energy": "B 99%", "motion": "stretches B–B"}, {"frequency_cm-1": 891, "symmetry": "B2g", "relative_intensity": null, "raman_active": true, "kinetic_energy": "B 100%", "motion": "stretches B–B"}, {"frequency_cm-1": 892, "symmetry": "B1g", "relative_intensity": null, "raman_active": true, "kinetic_energy": "B 100%", "motion": "stretches B–B"}, {"frequency_cm-1": 899, "symmetry": "B3g", "relative_intensity": null, "raman_active": true, "kinetic_energy": "B 99%", "motion": "stretches B–B"}, {"frequency_cm-1": 901, "symmetry": "B3u (∥ a)", "relative_intensity": 100, "raman_active": false, "kinetic_energy": "B 100%", "motion": "stretches B–B"}, {"frequency_cm-1": 906, "symmetry": "Ag", "relative_intensity": null, "raman_active": true, "kinetic_energy": "B 99%", "motion": "stretches B–B"}, {"frequency_cm-1": 918, "symmetry": "B2u (∥ b)", "relative_intensity": 16, "raman_active": false, "kinetic_energy": "B 99%", "motion": "stretches B–B"}, {"frequency_cm-1": 919, "symmetry": "B1g", "relative_intensity": null, "raman_active": true, "kinetic_energy": "B 99%", "motion": "stretches B–B"}, {"frequency_cm-1": 931, "symmetry": "B1u (∥ c)", "relative_intensity": 2, "raman_active": false, "kinetic_energy": "B 99%", "motion": "stretches B–B"}, {"frequency_cm-1": 964, "symmetry": "Ag", "relative_intensity": null, "raman_active": true, "kinetic_energy": "B 99%", "motion": "stretches B–B"}, {"frequency_cm-1": 967, "symmetry": "B2u (∥ b)", "relative_intensity": 9, "raman_active": false, "kinetic_energy": "B 99%", "motion": "stretches B–B"}, {"frequency_cm-1": 969, "symmetry": "B3g", "relative_intensity": null, "raman_active": true, "kinetic_energy": "B 99%", "motion": "stretches B–B"}, {"frequency_cm-1": 976, "symmetry": "B1u (∥ c)", "relative_intensity": 2, "raman_active": false, "kinetic_energy": "B 99%", "motion": "stretches B–B"}, {"frequency_cm-1": 1015, "symmetry": "Ag", "relative_intensity": null, "raman_active": true, "kinetic_energy": "B 100%", "motion": "stretches B–B"}, {"frequency_cm-1": 1026, "symmetry": "Au", "relative_intensity": null, "raman_active": false, "kinetic_energy": "B 100%", "motion": "stretches B–B"}, {"frequency_cm-1": 1041, "symmetry": "B2g", "relative_intensity": null, "raman_active": true, "kinetic_energy": "B 100%", "motion": "stretches B–B"}, {"frequency_cm-1": 1049, "symmetry": "B2u (∥ b)", "relative_intensity": 0, "raman_active": false, "kinetic_energy": "B 100%", "motion": "stretches B–B"}]}, "structure": {"cell": {"a": 8.471, "b": 12.801, "c": 6.273}, "sites": [["Ge", "8h", 0, 0.1521, 0.0037], ["Ge", "8i", 0.2262, 0.25, 0.5595], ["B", "8h", 0, 0.0673, 0.7254], ["B", "8h", 0, 0.072, 0.2803], ["B", "16j", 0.1086, 0.1099, 0.5031], ["B", "16j", 0.1749, 0.0015, 0.3449]], "relaxed_in": "r²SCAN", "starting_structure": "a guess, made by putting other elements into another crystal's structure, and relaxing or resizing it with learned potentials"}, "ground_state": {"method": "r²SCAN", "program": "dft", "energy_above_hull_meV_per_atom": 0, "magnetic_order": "none"}, "notes_on_the_results": {"notes": ["The Born charges, as means over directions and each element's atoms, are 0.87 for Ge and −0.29 for B. A line's dipole needn't follow from the mean Born charges, since their principal values run from −0.51 to 1.95 for Ge and from −1.04 to 0.95 for B."]}, "run_times": {"this_property": ["r²SCAN DFPT Γ-point phonons, permittivity and Born charges with their ground state (32 atoms, 72 k-points, further k-points of its own for the field's response): 70 s on 16 vCPUs (AMD EPYC)."]}}